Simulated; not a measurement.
{"formula": "Y9Mg5Pt4", "space_group": "P4/mmm", "property": "orbital make-up of the electronic states", "method": {"name": "r²SCAN, with Löwdin's projections of the states", "program": "our DFT code", "known_error": "In our tests on 61 crystals, our DFT code and VASP agreed within 0.05 eV on a centre and 1 point on a share nine times in ten, but another choice of orbitals often changes a share by 10 to 60% of itself, and typically moves a centre by 0.1 eV, or by 0.3 for an early metal's d and 0.7 for a metal's p."}, "notes": ["Our DFT code projects the states on free atoms' orbitals, made orthogonal by Löwdin's method, and our own script averages over energy, so counts and shares are approximate.", "A shell's centre is the mean energy of the middle 80% of its filled states, over all its element's atoms, and its marks are the means around their 10% and 90% points. Its count includes its share of the bonds, so a formally empty shell has one too.", "Energies are from the Fermi level, and states are counted down to −12 eV, or −17 for Y 4d. A shell may have gaps between its marks, so its centre is a mean and needn't be a level. Weight in a distant band can pull a mark far out, and the centre too.", "Densities of states are of both spins, and are converged to about 5%, except beside narrow peaks and in dips. Those at the Fermi level are averaged over about 0.1 eV, so beside a steep edge they take in its tail.", "The rest of the states lies in shells that aren't named, such as most elements' outer s, or in no orbital, as between the atoms. Most metals' empty p shells aren't projected on, so their neighbours' counts and shares take in part of that weight.", "The d shell of Y is wide enough to take in part of the neighbours' states, so its weight in the filled states and at the Fermi level can be too high.", "These states are calculated without spin–orbit coupling, which would split Pt 5d."], "structure": {"cell": {"a": 11.009, "c": 3.77}, "sites": [["Y", "1a", 0, 0, 0], ["Y", "4k", 0.3274, 0.3274, 0.5], ["Y", "4m", 0.2782, 0, 0.5], ["Mg", "1c", 0.5, 0.5, 0], ["Mg", "4n", 0.1441, 0.5, 0], ["Pt", "4j", 0.1926, 0.1926, 0]], "relaxed_in": "r²SCAN", "starting_structure": "a guess, made by putting other elements into another crystal's structure, and relaxing or resizing it with learned potentials"}, "values": {"filled_shells": {"Y 4d": {"electrons_per_atom": 2.2, "centre_eV": -1.88, "lower_mark_eV": -4.2, "upper_mark_eV": -0.2}, "Pt 5d": {"electrons_per_atom": 9.0, "centre_eV": -3.63, "lower_mark_eV": -4.2, "upper_mark_eV": -2.7}}, "states_at_the_fermi_level_per_eV_per_atom": 0.75, "mean_states_per_eV_per_atom_in_ranges_from_the_fermi_level": {"−1.5 to 0 eV": 0.62, "−0.3 to 0 eV": 0.76, "0 to 0.3 eV": 0.78, "0 to 1.5 eV": 0.73}, "shares_at_the_fermi_level_percent": {"Y 4d": 65, "Pt 5d": 4, "the rest": 31}, "states_at_the_fermi_level_per_eV_per_atom_of_its_element": {"Y 4d": 0.98, "Pt 5d": 0.14}}, "ground_state": {"method": "r²SCAN", "program": "our DFT code", "energy_above_hull_meV_per_atom": 4, "magnetic_order": "none"}, "notes_on_the_results": {"notes": ["Within 1.5 eV of the Fermi level the density of states, per eV and atom and averaged over about 0.1 eV, is highest (0.99) at the upper end of that range. Within 1.5 eV of the Fermi level it is lowest (0.36) at the lower end of that range."]}, "run_times": {"this_property": ["Our DFT code, r²SCAN single point with density of states (18 atoms, 160 k-points, 612-point k-mesh for the density of states): 43 s on 16 vCPUs (AMD EPYC)."]}}